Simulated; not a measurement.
{"formula": "Ag3RhF6", "space_group": "P2_1/c", "property": "electric field gradients and quadrupole couplings", "method": {"name": "r²SCAN", "program": "dft", "known_error": "In our tests on 74 crystals, 83 quadrupole couplings of various elements lay typically 10% from the measured ones, and within 25% four times in five, though small ones can be far off."}, "notes": ["The gradients are for atoms at rest. Vzz is the tensor's principal value of largest size. A site's number counts its element's sites in the structure's order.", "The remaining notes are on the crystal's structure and ground state.", "r²SCAN puts Cu's and Ag's filled d levels too high, so such a compound's gap is typically 1 to 2 eV too narrow, and can close."], "structure": {"cell": {"a": 5.704, "b": 6.183, "c": 9.381, "beta": 121.79}, "sites": [["Ag", "2a", 0, 0, 0], ["Ag", "4e", 0.2074, 0.0722, 0.7479], ["Rh", "2d", 0.5, 0, 0.5], ["F", "4e", 0.1669, 0.1651, 0.4521], ["F", "4e", 0.2652, 0.7359, 0.4212], ["F", "4e", 0.4072, 0.0644, 0.2683]], "relaxed_in": "r²SCAN", "starting_structure": "a guess, made by putting other elements into another crystal's structure, and relaxing or resizing it with learned potentials"}, "values": {"sites": {"Ag1": {"Vzz_1e21_V_per_m2": 4.1, "asymmetry": 0.77, "Vzz_axis": "at 74° to its shortest bond (to F)"}, "Ag2": {"Vzz_1e21_V_per_m2": 3.07, "asymmetry": 0.67, "Vzz_axis": "at 54° to its shortest bond (to F)"}, "Rh": {"Vzz_1e21_V_per_m2": -0.87, "asymmetry": 0.69}, "F1": {"Vzz_1e21_V_per_m2": 12.7, "asymmetry": 0.09}, "F2": {"Vzz_1e21_V_per_m2": 14.5, "asymmetry": 0.13}, "F3": {"Vzz_1e21_V_per_m2": 12.3, "asymmetry": 0.36}}}, "ground_state": {"method": "r²SCAN", "program": "dft", "energy_above_hull_meV_per_atom": 0, "magnetic_order": "none"}, "notes_on_the_results": {"notes": ["By Löwdin's projections, Ag1's d orbitals hold 9.93 electrons, and dxy + dx²−y² − (dxz + dyz)/2 − dz² is +0.01, with z along the axis of Vzz; Ag2's d orbitals hold 9.96 electrons, and dxy + dx²−y² − (dxz + dyz)/2 − dz² is 0.00, with z along the axis of Vzz. These counts move charge from anions to cations, so they compare only between sites with like neighbours, and to about 0.03 electron. A positive imbalance makes Vzz more positive, but uneven p orbitals, which aren't counted, often outweigh it."]}, "run_times": {"this_property": ["r²SCAN single point with electric field gradients (20 atoms, 140 k-points): 10 s on 16 vCPUs (AMD EPYC).", "r²SCAN single point (20 atoms, 140 k-points): 12 s on 16 vCPUs (AMD EPYC).", "Together these used 5.9 vCPU-minutes."]}}